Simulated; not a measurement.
{"film": "amorphous Ga₂O₃", "defect": "one added F", "series": "Added F atoms in amorphous Ga₂O₃, from site to site", "method": "Plane-wave PAW DFT in our DFT code, at the one k-point (¼, ¼, ¼) and at the film's own fixed lattice. r²SCAN found the structures, with the middle of a smooth cutoff at 330 eV in the searches and then at 540 eV. HSE06, DD-PBE0 and HISS are single points at those structures, at 510 eV. DD-PBE0 has 1/ε∞ = 0.307 of exact exchange, by the film's calculated ε∞, and HISS is a double range-separated hybrid. An even number of electrons was relaxed without spin, and then tested for a lower magnetic state in r²SCAN, but not in the hybrids. \"HSE06, relaxed\" is no single point, but has each structure converged again in HSE06. At each charge DFT relaxed starting structures about the site. Where a first round of those gave a form of the wanted sort, with an even number of electrons, a learned potential proposed more. The lowest form of that sort was taken, which needn't be the lowest in the cell. Where hops were searched, it then settled, step by step, into any lower minimum that it reaches with its charge kept, either over less than 0.2 eV or, if that minimum is no hop away, by a way no higher than its lowest hop. The film wasn't annealed about it. Only the ion F⁻ was searched, between the film's atoms or in the place of an O that it pushes out. The first starts lay within about 3.5 Å of the chosen O, and were followed wherever they relaxed to. A hop moves the defect by over 1.5 Å, or changes which anions are bonded to each other. It keeps its charge all the way, and in r²SCAN has a barrier back of at least 0.15 eV. Ways on which the charge leaves for a band weren't aimed at, and don't count. A move of under 2.5 Å counts only if the ion both loses a metal and gains one. Changing places with an O was hardly searched. A hop may only cross the void that it's in, and leaving that can take several times as much, so the lowest doesn't show how mobile it is. A hop's barrier is r²SCAN's highest saddle over the start, with no zero-point energy or correction for images. Where it has several, those within 0.1 eV of that one were tested too, and some lower ones, as where its prefactor is large. Its rate adds the waiting time over any of them that lengthens the wait by a quarter or more in some method. An untested one may still be the slowest. A rate is along that one way, and counts no time in any minimum but the start. A hop's end may fall further. A single hop may be undone, so these aren't the activation energies of diffusion. Climbing-image nudged elastic bands (NEBs) ran towards the likeliest neighbouring minima. A saddle was sought at each hump, and any that converged was relaxed down both sides, until saddles, or NEBs with no hump, joined the two ends, or a few rounds had run. The lowest hops found are given, with each sort of end in turn. Rates are from harmonic transition-state theory with quantum modes and no thermal expansion, times Skodje and Truhlar's tunnelling factor for a parabolic barrier. A prefactor is one saddle's rate divided by exp(−barrier/kT), so it includes the zero-point energy, which the barrier leaves out. Every method's rate has r²SCAN's prefactor, in which any other mode within 15 cm⁻¹ of zero counts as 15. The modes are the whole cell's, at the lower cutoff. Structures and charges are r²SCAN's. A way that was still unjoined after a few rounds of NEBs was dropped, unless those put it under every joined hop, in which case more were run. In, Ga and Zn count as bonded to O, F or N within 2.65, 2.35 and 2.5 Å, and to Cl within 0.35 more. Two anions are bonded within 2.1 Å, or 2.3 with Cl. A metal's count of O leaves out an added O₂. Its bond to O is broken or made if it passes that length by 0.15 Å on both sides.", "film's_making": "The film is modelled by 8 cubic, periodic and stoichiometric cells of 180 atoms, with no surface and no hydrogen of their own. A learned potential cooled each from a melt, at 10 K/ps from 1,900 to 700 K, at no pressure. r²SCAN relaxed the cells to zero pressure, though a cube keeps a shear stress of about 1 GPa, and aged them: it put a vacancy (neutral, and +2) or a proton at each O, or a hydride beside each metal atom, relaxed, undid that and relaxed again, and kept any form that was over 0.04 eV lower with no O–O or metal–metal bond. A wider search can still find lower ones. A sputtered or ALD film isn't made so, and its structure may differ.", "known_errors": "At 14 sites of seven such defects in two compositions, r²SCAN's search was repeated with about twice the starts and paths. Two, of F and Cl in an O's place, found lower starts and hadn't ended. Of the others' 14 lowest barriers, eight stayed within 0.05 eV, and six fell, by 3 to 23%, so a lower hop is often missed. Converged again in cells four times as large, in r²SCAN at the lower cutoff, 13 barriers moved by 0.06 eV (root mean square; 4% of their mean), and one of them by about 20%. Another, which moves 26 atoms, didn't converge there. At the same structures, 94 r²SCAN barriers, none of them O₂'s, differed in VASP by 0.05 eV (root mean square; 4% of their mean), and the oxide ion's by 9%. Against the RPA at the same structures, 131 barriers of F, Cl, N₂ and the oxide ion differed by 8% in r²SCAN, 4% in HSE06, 5% in DD-PBE0 and 14% in HISS (root mean squares, over their mean of 1.3 eV). These defects' prefactors weren't tested, and nor was the harmonic approximation.", "lab_check": "We know of no measured barrier or rate that is surely this defect's, so these values are unchecked.", "cell": {"atoms": "Ga72 O108", "side_Å": 12.95, "film's_density_g/cm³": 5.26}, "site": "cell 1, site 108, an O that was chosen at random, apart from its cell's others", "charges": [{"charge": "−1", "start": {"it_is": "a fluoride ion", "its_anions": [{"atom": "F", "its_metals_(and_how_many_O_each_has)": "Ga at 1.97 Å (4 O), Ga at 2.26 Å (5 O), Ga at 2.32 Å (5 O)", "Bader_charge_e": -0.81}]}, "search": "21 relaxations at neighbouring places, 15 NEBs and 19 saddles, some of which may be the same", "hops": [{"hop": "F moves to another place", "its_move_Å": 3.26, "its_metals": {"kept": "none", "lost": "Ga3", "gained": "Ga2"}, "saddles_on_the_way": 1, "film's_change": {"furthest_move": "F by 3.26 Å", "move_over_0.5_Å": "1 F", "bonds_broken": "1 Ga–O", "bonds_made": "1 Ga–O"}, "saddle": {"its_unstable_mode_moves_most": "F", "its_anions": [{"atom": "F", "its_metals_(and_how_many_O_each_has)": "Ga at 1.82 Å (4 O)", "Bader_charge_e": -0.77}], "atoms_within_3.5_Å_of_the_moving_F_xyz": "F 0.00 0.00 0.00; Ga 1.66 -0.70 0.21; O 1.27 -0.37 2.13; O 1.80 -0.68 -1.69; O -1.75 -1.53 2.14; Ga 0.07 -1.58 2.80; O 2.39 1.87 -1.14; O -0.18 3.07 -1.12; Ga 1.26 1.38 2.75; O -2.27 -2.36 -0.75; O -0.65 1.69 2.86; O 2.21 -2.55 0.51; Ga 1.34 3.15 -0.08; O 3.40 -0.01 0.63", "imaginary_wavenumber_cm⁻¹": 83}, "end": {"it_is": "a fluoride ion", "its_anions": [{"atom": "F", "its_metals_(and_how_many_O_each_has)": "Ga at 1.89 Å (5 O), Ga at 2.12 Å (5 O)", "Bader_charge_e": -0.79}]}, "end_over_the_start_eV": {"r²SCAN": -0.13, "HSE06": -0.18, "DD-PBE0": -0.2, "HISS": -0.25, "HSE06, relaxed": -0.18}, "barrier_eV": {"r²SCAN": 0.48, "HSE06": 0.4, "DD-PBE0": 0.44, "HISS": 0.47, "HSE06, relaxed": 0.4}, "barrier's_range_across_methods": {"eV": 0.08, "percent_of_their_mean": 19}, "repeats": [{"method": "Exact exchange with RPA correlation in our DFT code, on r²SCAN's orbitals, with a screening cutoff of 200 eV and at the same k-point and structures. The program warns of so coarse a mesh, but in one InGaZnO₄ cell a 2×2×2 one moved a level and two barriers of vacancies or H by under 0.01 eV (about 1% of a barrier).", "barrier_eV": 0.49}], "zero-point_change_eV": -0.02, "rates": {"100 °C": {"prefactor_THz": 4.4, "log10_of_the_rate_per_second": {"r²SCAN": 6.2, "HSE06": 7.3, "DD-PBE0": 6.8, "HISS": 6.2, "HSE06, relaxed": 7.2}, "range_in_decades": 1.1}, "250 °C": {"prefactor_THz": 4.1, "log10_of_the_rate_per_second": {"r²SCAN": 8.0, "HSE06": 8.8, "DD-PBE0": 8.4, "HISS": 8.1, "HSE06, relaxed": 8.8}, "range_in_decades": 0.8}, "400 °C": {"prefactor_THz": 4.0, "log10_of_the_rate_per_second": {"r²SCAN": 9.0, "HSE06": 9.6, "DD-PBE0": 9.3, "HISS": 9.1, "HSE06, relaxed": 9.6}, "range_in_decades": 0.6}}}, {"hop": "F moves to another place", "its_move_Å": 2.72, "its_metals": {"kept": "none", "lost": "Ga3", "gained": "Ga"}, "saddles_on_the_way": 1, "film's_change": {"furthest_move": "F by 2.72 Å", "move_over_0.5_Å": "1 F, 1 Ga and 1 O", "bonds_broken": "1 Ga–O"}, "saddle": {"its_unstable_mode_moves_most": "F", "its_anions": [{"atom": "F", "its_metals_(and_how_many_O_each_has)": "Ga at 1.85 Å (4 O)", "Bader_charge_e": -0.78}], "atoms_within_3.5_Å_of_the_moving_F_xyz": "F 0.00 0.00 0.00; Ga -0.55 -1.42 -1.06; Ga 2.29 -0.23 0.92; O 2.40 -0.12 -0.90; O -1.93 -1.75 0.15; O 0.88 -2.57 -0.43; O 0.61 -1.18 -2.56; O 1.45 0.36 2.50; Ga 2.09 -1.78 -1.66; O -1.28 -0.92 2.91", "imaginary_wavenumber_cm⁻¹": 82}, "end": {"it_is": "a fluoride ion", "its_anions": [{"atom": "F", "its_metals_(and_how_many_O_each_has)": "Ga at 1.79 Å (4 O)", "Bader_charge_e": -0.77}]}, "end_over_the_start_eV": {"r²SCAN": 0.57, "HSE06": 0.46, "DD-PBE0": 0.49, "HISS": 0.45, "HSE06, relaxed": 0.46}, "barrier_eV": {"r²SCAN": 0.75, "HSE06": 0.65, "DD-PBE0": 0.68, "HISS": 0.65, "HSE06, relaxed": 0.66}, "barrier's_range_across_methods": {"eV": 0.1, "percent_of_their_mean": 14}, "zero-point_change_eV": -0.02, "rates": {"100 °C": {"prefactor_THz": 29.0, "log10_of_the_rate_per_second": {"r²SCAN": 3.4, "HSE06": 4.6, "DD-PBE0": 4.3, "HISS": 4.7, "HSE06, relaxed": 4.6}, "range_in_decades": 1.3}, "250 °C": {"prefactor_THz": 29.0, "log10_of_the_rate_per_second": {"r²SCAN": 6.3, "HSE06": 7.2, "DD-PBE0": 6.9, "HISS": 7.2, "HSE06, relaxed": 7.1}, "range_in_decades": 0.9}, "400 °C": {"prefactor_THz": 30.0, "log10_of_the_rate_per_second": {"r²SCAN": 7.9, "HSE06": 8.6, "DD-PBE0": 8.4, "HISS": 8.6, "HSE06, relaxed": 8.6}, "range_in_decades": 0.7}}}], "barriers_of_the_other_hops_that_were_found,_in_r²SCAN_at_the_lower_cutoff_eV": [1.54, 1.7, 2.1], "notes": ["r²SCAN's search also met a minimum 0.18 eV under the start, with the defect 4.6 Å away and 1 of the atoms moved by over 0.5 Å."]}], "note_on_the_runs": "A run of rough relaxations has up to four, with the time of all and the steps of the longest.", "run_times": ["rough r²SCAN relaxations of a search, in our DFT code, 6 runs (181 atoms): 221 to 844 s each on 4 vCPUs (AMD EPYC, AMD EPYC 9755, Intel Xeon).", "rough r²SCAN bands, with their saddles and descents, in our DFT code, 15 runs (181 atoms): 321 to 8,103 s each on 4 vCPUs (AMD EPYC, AMD EPYC 9755, Intel Xeon).", "r²SCAN saddle search and single point, in our DFT code, 2 runs (181 atoms): 302 to 324 s each on 8 vCPUs (AMD EPYC 9755).", "single points in HSE06, DD-PBE0, HISS, with the search for lower states, in our DFT code, 4 runs (181 atoms): 38 to 51 s each on one H100.", "HSE06 saddle search and single point, in our DFT code, 2 runs (181 atoms): 25 to 26 s each on one H100.", "r²SCAN relaxation and single point, in our DFT code, 2 runs (181 atoms): 230 to 232 s each on 8 vCPUs (AMD EPYC 9755).", "HSE06 relaxation and single point, in our DFT code, 2 runs (181 atoms): 21 s each on one H100.", "the whole cell's rough r²SCAN force constants, by finite differences, in our DFT code, 3 runs (181 atoms): 222 to 241 s each on one H100.", "single point with r²SCAN, then the RPA, in our DFT code, 2 runs (181 atoms): 92 to 99 s each on one H100."]}